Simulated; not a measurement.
{"formula": "PdVSe5", "space_group": "Cmcm", "property": "magnetic ground state among collinear orders", "method": {"name": "r²SCAN+rVV10", "program": "dft", "known_error": "On metals of V to Ni other than oxides and halides in our tests, it told rightly whether a magnet has a net moment or is an antiferromagnet in 82 of 96, made strong magnets' net moments 14% too large on average, and gave moments to 13 of 22 that have no magnetic order. Its competing phases and elements may have used any of our builds. Put on one zero, their energies agreed within 0.13 meV per atom in nine of ten, but about one magnetic run in fifty ended in another state."}, "values": {"magnetic_order": "none", "kind_of_order_is_decided_in_this_method": true, "net_moment_μB_per_formula_unit": 0.0}, "structure": {"cell": {"a": 3.366, "b": 12.386, "c": 14.233}, "sites": [["Pd", "4a", 0, 0, 0], ["V", "4c", 0, 0.4896, 0.25], ["Se", "4c", 0, 0.8388, 0.25], ["Se", "8f", 0, 0.0979, 0.1545], ["Se", "8f", 0, 0.3874, 0.0873]], "relaxed_in": "r²SCAN+rVV10", "starting_structure": "a guess, made by putting other elements into a known structure and scaling its cell"}, "ground_state": {"method": "r²SCAN+rVV10", "program": "dft", "energy_above_hull_meV_per_atom": 69}, "notes_on_the_results": {"notes": ["No lower state came from starting with parallel or opposed spins. The first, coarse run had moments, which died in the relaxation."]}}